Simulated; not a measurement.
{"series": "On bare amorphous HfO₂, a reagent converts the oxide: one Hf atom leaves with F ligands, and the rest of the reagent stays", "what_changes": "the reagent", "about": "These values are gathered from the members' own records, and the series may have further members that aren't given here. A pair of members is compared in the methods that have both. The methods disagree on it if two put it in opposite orders, each by more than any stated margin, and it's otherwise too close to tell if one is within that margin. Signs are counted likewise. A percentage is null where the mean size is within the margin. Agreement between methods doesn't show that they're right.", "quantities": [{"quantity": "the energy of the conversion, in eV", "methods_and_checks": ["A model of a step in thermal atomic layer etching. Materials and reagents are varied systematically, so this pair needn't be a known or workable etch. Each value is the energy of its equation's right side less the left, so a large positive one is a very unfavourable step. What isn't in square brackets is a gas. Each gas is the one written molecule, though some would condense or form dimers, as those of Al and Ga do strongly. A conversion counts from the free reagent and the bare surface, so it includes the binding of all that stays. The merely adsorbed reagent may lie far lower, so a negative value doesn't show that the oxide is etched. Plane-wave PAW DFT, with no zero-point terms. Learned potentials proposed the structures, r²SCAN+rVV10 converged them, and any other method is a single point on those. RPBE has no dispersion term, so can put a state that dispersion binds, as it does a large adsorbed molecule, far too high. This sort of step hasn't been checked against measurements on surfaces. With two or more ligands on the atom, one search alone can miss a far lower form. "], "members": [{"member": "BF₃", "note": "[surface] + 2 BF₃ → [converted surface, 2 F] + HfF₄. In the converted surface, 1 of the surface's own O has changed site. That state's energy includes this, on which the methods can differ much. Its own record lists a doubt.", "r²SCAN+rVV10": -2.46, "HSE06-D3(BJ)": -2.36, "rev-vdW-DF2": -2.45, "RPBE": -2.37, "ωB97M-V": -2.39}, {"member": "MoF₆", "note": "[surface] + MoF₆ → [converted surface, 2 F] + HfF₄. In the converted surface, 2 of the surface's own O have changed site. That state's energy includes this, on which the methods can differ much. Its own record lists a doubt.", "r²SCAN+rVV10": -3.5, "HSE06-D3(BJ)": -4.07, "rev-vdW-DF2": -3.38, "RPBE": -3.56, "ωB97M-V": -3.76}, {"member": "NbF₅", "note": "[surface] + NbF₅ → [converted surface, 1 F] + HfF₄. In the converted surface, 1 of the surface's own O has changed site. That state's energy includes this, on which the methods can differ much. Its own record lists a doubt.", "r²SCAN+rVV10": -1.2, "HSE06-D3(BJ)": -1.38, "rev-vdW-DF2": -1.17, "RPBE": -1.05, "ωB97M-V": -1.31}, {"member": "SiF₄", "note": "[surface] + SiF₄ → [converted surface] + HfF₄. Its own record lists a doubt.", "r²SCAN+rVV10": 1.34, "HSE06-D3(BJ)": 1.17, "rev-vdW-DF2": 1.04, "RPBE": 0.52, "ωB97M-V": 1.42}, {"member": "TiF₄", "note": "[surface] + TiF₄ → [converted surface] + HfF₄. Its own record lists a doubt.", "r²SCAN+rVV10": 0.55, "HSE06-D3(BJ)": 0.5, "rev-vdW-DF2": 0.43, "RPBE": 0.19, "ωB97M-V": 0.67}, {"member": "WF₆", "note": "[surface] + WF₆ → [converted surface, 2 F] + HfF₄. In the converted surface, 2 of the surface's own O have changed site. That state's energy includes this, on which the methods can differ much. Its own record lists a doubt.", "r²SCAN+rVV10": -2.63, "HSE06-D3(BJ)": -3.08, "rev-vdW-DF2": -2.58, "RPBE": -2.69, "ωB97M-V": -2.74}], "agreement": {"margin": 0.03, "all methods but RPBE": {"on_each_member's_sign": {"agree": 6, "disagree": 0}, "on_each_pair's_order": {"agree": 15, "disagree": 0}}, "all methods": {"on_each_member's_sign": {"agree": 6, "disagree": 0}, "on_each_pair's_order": {"agree": 15, "disagree": 0}}, "HSE06-D3(BJ) against r²SCAN+rVV10": {"on_each_member's_sign": {"agree": 6, "disagree": 0}, "on_each_pair's_order": {"agree": 15, "disagree": 0}, "mean_difference": -0.22, "mean_absolute_difference_as_percent_of_the_mean_size": 13.0, "mean_absolute_difference_in_changes_between_members_as_percent_of_their_mean_size": 13.0}, "rev-vdW-DF2 against r²SCAN+rVV10": {"on_each_member's_sign": {"agree": 6, "disagree": 0}, "on_each_pair's_order": {"agree": 15, "disagree": 0}, "mean_difference": -0.035, "mean_absolute_difference_as_percent_of_the_mean_size": 5.4, "mean_absolute_difference_in_changes_between_members_as_percent_of_their_mean_size": 7.5}, "ωB97M-V against r²SCAN+rVV10": {"on_each_member's_sign": {"agree": 6, "disagree": 0}, "on_each_pair's_order": {"agree": 15, "disagree": 0}, "mean_difference": -0.035, "mean_absolute_difference_as_percent_of_the_mean_size": 6.4, "mean_absolute_difference_in_changes_between_members_as_percent_of_their_mean_size": 7.6}, "RPBE against r²SCAN+rVV10": {"on_each_member's_sign": {"agree": 6, "disagree": 0}, "on_each_pair's_order": {"agree": 15, "disagree": 0}, "mean_difference": -0.177, "mean_absolute_difference_as_percent_of_the_mean_size": 13.2, "mean_absolute_difference_in_changes_between_members_as_percent_of_their_mean_size": 17.7}}}]}